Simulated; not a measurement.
{"series": "Paramagnetic Rh on a cation's site, where that cation's formal charge and the defect's charge add to +1, with S = 1", "what_changes": "the host or the site, and with them perhaps the atom that holds the spin", "about": "These values are gathered from the members' own records, and the series may have further members that aren't given here. A pair of members is compared in the methods that have both. The methods disagree on it if two put it in opposite orders, each by more than any stated margin, and it's otherwise too close to tell if one is within that margin. Signs are counted likewise. A percentage is null where the mean size is within the margin. Agreement between methods doesn't show that they're right.", "quantities": [{"quantity": "the isotropic hyperfine coupling of ¹⁰³Rh, in MHz", "methods_and_checks": ["These are calculated by DFT in VASP, in HSE06, a dielectric-dependent PBE0, r²SCAN and PBEsol, all at HSE06's static structure, with no spin–orbit coupling. Even in the hybrids, a small isotropic part can be off by tens of per cent or more for that reason, as each record's tests on radicals show. Each cell has one k-point. For the same spin density a coupling goes as 1/S. Against measured couplings, HSE06's median error in size was 7% for nuclei other than transition-metal guests' own, which passed our check, and 39% for those, which missed it: d³ and d⁵ ions were too small, and the d⁷ and d⁸ ions of Co, Ni and Cu too large."], "members": [{"member": "Rh_Al(-2) in α-Al₂O₃", "HSE06": 68.0, "DD-PBE0": 75.8, "r²SCAN": 82.9, "PBEsol": 42.1}, {"member": "Rh_Mg(-1) in rock-salt MgO", "HSE06": 70.2, "DD-PBE0": 79.3, "r²SCAN": 83.9, "PBEsol": 42.9}], "agreement": {"margin": 1.0, "all methods": {"on_each_member's_sign": {"agree": 2, "disagree": 0}, "on_each_pair's_order": {"agree": 0, "disagree": 0, "too_close_to_tell": 1}}, "DD-PBE0 against HSE06": {"on_each_member's_sign": {"agree": 2, "disagree": 0}, "on_each_pair's_order": {"agree": 1, "disagree": 0}, "mean_difference": 8.45, "mean_absolute_difference_as_percent_of_the_mean_size": 12.2, "mean_absolute_difference_in_changes_between_members_as_percent_of_their_mean_size": 59.1}, "r²SCAN against HSE06": {"on_each_member's_sign": {"agree": 2, "disagree": 0}, "on_each_pair's_order": {"agree": 0, "disagree": 0, "too_close_to_tell": 1}, "mean_difference": 14.3, "mean_absolute_difference_as_percent_of_the_mean_size": 20.7, "mean_absolute_difference_in_changes_between_members_as_percent_of_their_mean_size": 54.5}, "PBEsol against HSE06": {"on_each_member's_sign": {"agree": 2, "disagree": 0}, "on_each_pair's_order": {"agree": 0, "disagree": 0, "too_close_to_tell": 1}, "mean_difference": -26.6, "mean_absolute_difference_as_percent_of_the_mean_size": 38.5, "mean_absolute_difference_in_changes_between_members_as_percent_of_their_mean_size": 63.6}}}, {"quantity": "the net spin in the space that is nearer to the guest than to any other atom, in electrons", "methods_and_checks": ["These are calculated by DFT in VASP, in HSE06, a dielectric-dependent PBE0, r²SCAN and PBEsol, all at HSE06's static structure, with no spin–orbit coupling. Even in the hybrids, a small isotropic part can be off by tens of per cent or more for that reason, as each record's tests on radicals show. Each cell has one k-point. For the same spin density a coupling goes as 1/S. Against measured couplings, HSE06's median error in size was 7% for nuclei other than transition-metal guests' own, which passed our check, and 39% for those, which missed it: d³ and d⁵ ions were too small, and the d⁷ and d⁸ ions of Co, Ni and Cu too large."], "members": [{"member": "Rh_Al(-2) in α-Al₂O₃", "HSE06": 1.63, "DD-PBE0": 1.65, "r²SCAN": 1.604, "PBEsol": 1.529}, {"member": "Rh_Mg(-1) in rock-salt MgO", "HSE06": 1.644, "DD-PBE0": 1.668, "r²SCAN": 1.616, "PBEsol": 1.54}], "agreement": {"margin": 0.02, "all methods": {"on_each_member's_sign": {"agree": 2, "disagree": 0}, "on_each_pair's_order": {"agree": 0, "disagree": 0, "too_close_to_tell": 1}}, "DD-PBE0 against HSE06": {"on_each_member's_sign": {"agree": 2, "disagree": 0}, "on_each_pair's_order": {"agree": 0, "disagree": 0, "too_close_to_tell": 1}, "mean_difference": 0.022, "mean_absolute_difference_as_percent_of_the_mean_size": 1.3, "mean_absolute_difference_in_changes_between_members_as_percent_of_their_mean_size": null}, "r²SCAN against HSE06": {"on_each_member's_sign": {"agree": 2, "disagree": 0}, "on_each_pair's_order": {"agree": 0, "disagree": 0, "too_close_to_tell": 1}, "mean_difference": -0.027, "mean_absolute_difference_as_percent_of_the_mean_size": 1.6, "mean_absolute_difference_in_changes_between_members_as_percent_of_their_mean_size": null}, "PBEsol against HSE06": {"on_each_member's_sign": {"agree": 2, "disagree": 0}, "on_each_pair's_order": {"agree": 0, "disagree": 0, "too_close_to_tell": 1}, "mean_difference": -0.102, "mean_absolute_difference_as_percent_of_the_mean_size": 6.3, "mean_absolute_difference_in_changes_between_members_as_percent_of_their_mean_size": null}}}]}